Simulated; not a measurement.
{"material": "I4/mcm Ni₂B(110) on Cmcm TlI(010)", "family": "metals on semiconductors and insulators", "design": {"substrate": "TlI", "film": "Ni2B", "fit": 1}, "method": "One abrupt interface between two stoichiometric slabs in vacuum, at 0 K, with the film strained to the substrate. Indices are on the axes of each space group's standard setting. Each crystal was relaxed beforehand in r²SCAN+rVV10 in VASP. The learned potential PET-MAD ranked its faces and endings, and with D3 chose the arrangement, and but for magnetic metals and some other magnets set the film's thinning and inner displacements and each slab's far face, which DFT holds as they are. r²SCAN+rVV10 in our DFT code (PAW, 480 eV, dipole correction) relaxed up to 6 Å on each side of the interface, and the same atoms of each slab alone, for up to three pairs of endings. The values are those of the pair with the highest work of separation less the cost of its two cuts, which is the potential's less what the bare slabs gain in DFT. Band edges are those of the unstrained bulk crystals in HSE06, plus any spin–orbit shift, lined up by the atoms' potentials in each slab's middle, and followed to the interface along any field there. The spin–orbit shifts of TlI are HSE06's own, on that build. They're how far the whole zone's edges move, against the mean potential, when the coupling is turned on.", "check_against_measurements": {"summary": "The barriers were compared with published measurements on 249 pairs, whatever face was measured and with a pair's two barriers related by its measured gap, and were 0.45 eV off for electrons and 0.53 for holes (root mean square), with the largest misses on wide gaps. Their differences between two substrates under one metal beat predicting none, though for electrons only narrowly without the gaps of over 5 eV, but those between two metals on one substrate didn't: they were 0.44 eV off against 0.38, though 70% of those measured at 0.2 eV or more had the right sign. The works were compared with those of 62 pairs, mostly from liquid drops on ceramics or glass and then raised by 28% (the median by which the solid metals' calculated surface energies exceed their liquids' measured surface tensions), and were 0.76 J/m² too high on average, most of all on nitrides, SiC and diamond, and their differences were worse than predicting none (1.04 against 0.54 J/m²). The dipole is unchecked. Where two metals' barriers were calculated to differ by 0.65 eV or more, the measured difference was typically a third of that, so a ranking of metals is the calculation's, and may not hold in real contacts. The 25 electron barriers that were calculated at 0.6 eV or less, with 1.5 eV or more for holes, were 0.5 eV too low on average. About a fifth of the library was added after this comparison: most of its magnets, ordered alloys and semimetals, every crystal of over 24 atoms, and those with Pr, Nd or a noble gas. Eleven electron barriers with those metals, seven of them Cr's, were then 0.77 eV off, or 0.43 without Cr on BN, which was 2.2 eV too low. Three more were stopped unfinished.", "properties": {"electron barrier": {"bar": "missed, with an error in a change of substrate of 0.63 eV, against a bar of 0.40 and 1.31 for predicting no change", "least_change_taken_as_resolved": "0.65 eV"}, "hole barrier": {"bar": "missed, with an error in a change of substrate of 0.80 eV, against a bar of 0.40 and 1.71 for predicting no change", "least_change_taken_as_resolved": "0.8 eV"}}, "failed": {"a barrier's change between two metals on one substrate": "an error of 0.44 eV, against a bar of 0.40 and 0.38 for predicting no change", "work of separation": "an error in a change of 1.04 J/m², against a bar of 0.45 and 0.54 for predicting no change"}}, "known_limit": "Against measurements of liquid metals on crystals with a gap, this method's works of separation did worse than predicting no change. They are those of ideal, clean faces, and can be many times the measured ones, above all on diamond, SiC and nitrides. Our DFT code often warns that a k-mesh, which is shifted off Γ, lacks the crystal's symmetry. For 107 bulk crystals with that warning, the HSE06 gaps were within 0.1 eV of VASP's. Its effect on the slabs is untested.", "warnings": ["Nothing tests how far the two crystals would react in time, or whether this interface could be grown. Other faces, endings or oxygen contents can give very different values."], "caution": "Some of these results are doubtful; see the notes after them.", "substrate": {"formula": "TlI", "space_group": "Cmcm", "lattice_lengths_A": [4.593, 12.852, 5.215], "face": "(010)", "cells_in_the_ending": 1, "outer_planes_before_relaxing": "Tl, I at 0.4 Å", "on_the_relaxed_bare_face": "each element's outermost atom lies at a depth of 0.0 Å for Tl and 0.3 Å for I", "hse06_gap_eV": 2.14, "r2scan_rvv10_gap_without_spin_orbit_coupling_eV": 2.4, "spin_orbit_coupling_included": true, "bare_ionisation_energy_eV": 5.27, "bare_electron_affinity_eV": 3.13}, "film": {"formula": "Ni2B", "space_group": "I4/mcm", "lattice_lengths_A": [4.922, 4.922, 4.195], "face": "(110)", "cells_in_the_ending": 1, "outer_planes_before_relaxing": "Ni₂, Ni at 1.2 Å, B₂ at 1.7 Å, Ni at 2.3 Å", "on_the_relaxed_bare_face": "each element's outermost atom lies at a depth of 0.0 Å for Ni and 1.7 Å for B", "note": "The lattice lengths are the unstrained crystal's, and the bare levels the strained film's.", "bare_work_function_eV": 4.83}, "fit": "7 cells of Ni₂B(110) on 4 of TlI(010), with [3-3-1] along [001], in 95.8 Å² and 216 atoms; the film is strained by −1.8% and −4.5% in the plane and +2.9% along its normal", "values": {"electron_barrier_eV": 0.58, "hole_barrier_eV": 1.56, "work_of_separation_J_per_m2": 1.2, "shortest_distance_across_A": 2.52, "interface_dipole_eV": 1.13}, "standard_errors": {}, "definitions": {"electron_barrier_eV": "The substrate's conduction edge less the Fermi level.", "hole_barrier_eV": "The Fermi level less the substrate's valence edge.", "work_of_separation_J_per_m2": "The energy to part the interface into two relaxed slabs, with the film still strained.", "shortest_distance_across_A": "The shortest distance between an atom of the substrate and one of the film.", "interface_dipole_eV": "How far joining raises the film's levels against the substrate's, from where a common vacuum level puts them."}, "search": ["the learned potential PET-MAD, with D3's dispersion, relaxed 32 placings of 2 pairs of endings, and has a work of separation of 1.18 J/m² for this one", "TlI ends, before relaxing and in one cell of its face, in Tl, I at 0.4 Å", "Ni₂B ends, before relaxing and in one cell of its face, in Ni₂, Ni at 1.2 Å, B₂ at 1.7 Å, Ni at 2.3 Å"], "other_endings": ["in the same DFT with Ni₂B ending in Ni, B₂ at 0.6 Å, Ni at 1.1 Å, Ni₂ at 2.3 Å, which ranks 0.27 J/m² behind: electron barrier 0.61 eV, hole barrier 1.53 eV, dipole +0.82 eV and work of separation 0.92 J/m², with a bare work function of 4.56 eV for Ni₂B and Ni–Tl nearest across (its joined cell's furthest atom, of I, moved 0.28 Å)"], "bonding": "shortest distance across 2.52 Å (Ni–I, the film's atom first); contacts within 1.17 times their covalent radii and 0.7 Å of both atoms' shortest: Ni–I 8.4 per nm² at 2.52–3.07 Å, Ni–Tl 16.7 per nm² at 2.62–3.11 Å", "structure": {"cell_A": [[0.0, 10.43, 0.0], [-9.185, -5.215, 0.0], [0.0, 0.0, 44.8]], "symbols": "Tl I I Tl Tl I I Tl Tl I I Tl Tl I I Tl Tl I I Tl Tl I I Tl Tl I I Tl Tl I I Tl Tl I I Tl Tl I I Tl Tl I I Tl Tl I I Tl Ni B B Ni Ni Ni Ni B B Ni Ni Ni Ni B B Ni Ni Ni Ni B B Ni Ni Ni Ni B B Ni Ni Ni Ni B B Ni Ni Ni Ni B B Ni Ni Ni Ni B B Ni Ni Ni Ni B B Ni Ni Ni Ni B B Ni Ni Ni Ni B B Ni Ni Ni Ni B B Ni Ni Ni Ni B B Ni Ni Ni Ni B B Ni Ni Ni Ni B B Ni Ni Ni Ni B B Ni Ni Ni Ni B B Ni Ni Ni Ni B B Ni Ni Ni Ni B B Ni Ni Ni Ni B B Ni Ni Ni Ni B B Ni Ni Ni Ni B B Ni Ni Ni Ni B B Ni Ni Ni Ni B B Ni Ni Ni Ni B B Ni Ni Ni Ni B B Ni Ni Ni Ni B B Ni Ni Ni Ni B B Ni Ni Ni", "substrate_atoms": 48, "positions_from_the_learned_potential_A": [[-2.3, 3.9, 6.62], [-0.01, 1.3, 6.97], [-2.29, 3.92, 9.93], [-9.18, -3.91, 10.29], [-0.0, 3.91, 13.03], [-2.3, 1.3, 13.43], [-4.59, 3.91, 16.35], [-2.3, 1.3, 16.75], [-2.36, 3.9, 19.33], [-0.07, 1.3, 19.65], [-2.01, 4.52, 22.82], [-1.34, 1.21, 22.82], [-2.3, 9.11, 6.62], [-0.01, 6.52, 6.97], [-2.29, -1.3, 9.93], [-9.18, 1.31, 10.29], [-0.0, 9.13, 13.03], [-2.3, 6.52, 13.43], [-4.59, -1.3, 16.35], [-2.3, 6.52, 16.75], [-2.39, -1.34, 19.4], [-0.06, 6.51, 19.88], [-2.64, 8.43, 22.92], [-8.38, 1.26, 23.35], [-6.89, -1.32, 6.62], [-4.6, 6.52, 6.97], [-6.88, -1.3, 9.93], [-4.59, 6.52, 10.29], [-4.59, -1.3, 13.03], [-6.89, -3.91, 13.43], [-9.19, -1.3, 16.35], [-6.89, -3.91, 16.75], [-6.96, -1.24, 19.47], [-4.71, 6.47, 19.75], [-7.46, -2.02, 22.84], [-4.96, 6.01, 22.91], [-6.89, 3.9, 6.62], [-4.6, 1.3, 6.97], [-6.88, 3.92, 9.93], [-4.59, 1.31, 10.29], [-4.59, 3.91, 13.03], [-6.89, 1.3, 13.43], [-9.19, 3.91, 16.35], [-6.89, 1.3, 16.75], [-7.01, 3.8, 19.41], [-4.57, 1.3, 20.08], [-7.89, 4.35, 22.81], [-4.65, 2.18, 23.5], [-5.84, -1.36, 38.18], [-6.5, -3.22, 37.6], [-4.52, 7.58, 37.61], [-5.18, 5.72, 37.04], [-6.06, -0.25, 35.82], [-5.62, -2.47, 35.81], [-5.18, 5.72, 34.67], [-4.53, 7.58, 34.04], [-6.49, -3.22, 34.05], [-5.84, -1.36, 33.44], [-5.4, 6.83, 32.26], [-4.96, 4.6, 32.27], [-5.84, -1.36, 31.09], [-6.49, -3.22, 30.47], [-4.52, 7.58, 30.48], [-5.18, 5.72, 29.88], [-6.06, -0.24, 28.7], [-5.62, -2.47, 28.7], [-5.17, 5.71, 27.57], [-4.5, 7.59, 26.94], [-6.52, -3.22, 26.94], [-5.83, -1.35, 26.26], [-5.4, 6.83, 25.32], [-4.96, 4.61, 25.26], [-4.53, 2.36, 38.18], [-5.19, 0.5, 37.6], [-3.21, 0.88, 37.61], [-3.87, -0.99, 37.04], [-4.75, 3.48, 35.82], [-4.31, 1.25, 35.81], [-3.87, -0.99, 34.67], [-3.21, 0.88, 34.04], [-5.18, 0.5, 34.05], [-4.53, 2.37, 33.44], [-4.09, 0.13, 32.26], [-3.65, 8.33, 32.27], [-4.53, 2.37, 31.09], [-5.18, 0.5, 30.47], [-3.21, 0.87, 30.48], [-3.87, -0.99, 29.88], [-4.75, 3.48, 28.7], [-4.31, 1.25, 28.69], [-3.86, -0.99, 27.56], [-3.22, 0.87, 26.93], [-5.19, 0.5, 26.93], [-4.54, 2.38, 26.27], [-4.1, 0.14, 25.26], [-3.67, -2.07, 25.25], [-7.15, 5.34, 38.18], [-7.81, 3.48, 37.6], [-5.84, 3.86, 37.61], [-6.5, 1.99, 37.04], [-7.37, -3.97, 35.82], [-6.93, 4.23, 35.81], [-6.49, 1.99, 34.67], [-5.84, 3.86, 34.04], [-7.81, 3.48, 34.05], [-7.15, 5.35, 33.44], [-6.71, 3.11, 32.26], [-6.27, 0.88, 32.27], [-7.15, 5.35, 31.09], [-7.81, 3.48, 30.47], [-5.84, 3.85, 30.48], [-6.49, 1.99, 29.87], [-7.37, -3.98, 28.72], [-6.93, 4.23, 28.7], [-6.52, 2.0, 27.53], [-5.86, 3.85, 26.91], [-7.82, 3.48, 26.89], [-7.14, 5.34, 26.26], [-6.71, 3.13, 25.15], [-6.27, 0.88, 25.25], [-0.59, 3.11, 38.18], [-1.25, 1.25, 37.6], [-8.46, -3.59, 37.61], [-9.12, 4.97, 37.04], [-0.81, 4.22, 35.82], [-0.37, 2.0, 35.81], [-9.12, 4.97, 34.67], [-8.46, -3.59, 34.04], [-1.25, 1.25, 34.05], [-0.59, 3.11, 33.44], [-0.15, 0.87, 32.26], [-8.9, 3.86, 32.27], [-0.59, 3.11, 31.09], [-1.24, 1.25, 30.47], [-8.46, -3.6, 30.48], [-9.12, 4.97, 29.87], [-0.81, 4.23, 28.69], [-0.37, 2.0, 28.69], [-9.11, 4.97, 27.55], [-8.44, -3.59, 26.92], [-1.24, 1.25, 26.94], [-0.59, 3.11, 26.23], [-0.16, 0.87, 25.28], [-8.89, 3.89, 25.2], [-8.46, 1.62, 38.18], [-9.12, -0.24, 37.6], [-7.15, 0.13, 37.61], [-7.81, -1.73, 37.04], [-8.69, 2.73, 35.82], [-8.25, 0.51, 35.81], [-7.81, -1.73, 34.67], [-7.15, 0.13, 34.04], [-9.12, -0.24, 34.05], [-8.46, 1.62, 33.44], [-8.02, -0.62, 32.26], [-7.59, -2.85, 32.27], [-8.46, 1.62, 31.09], [-9.12, -0.24, 30.47], [-7.15, 0.13, 30.48], [-7.81, -1.73, 29.88], [-8.68, 2.73, 28.69], [-8.24, 0.51, 28.68], [-7.81, -1.73, 27.56], [-7.17, 0.12, 26.9], [-9.11, -0.25, 26.87], [-8.47, 1.62, 26.18], [-7.99, -0.65, 25.2], [-7.57, -2.89, 25.24], [-1.9, -0.62, 38.18], [-2.56, 7.95, 37.6], [-0.59, 8.33, 37.61], [-1.25, 6.46, 37.04], [-2.12, 0.5, 35.82], [-1.68, 8.7, 35.81], [-1.25, 6.47, 34.67], [-0.59, 8.33, 34.04], [-2.56, 7.95, 34.05], [-1.9, -0.61, 33.44], [-1.46, 7.58, 32.26], [-1.02, 5.35, 32.27], [-1.9, -0.62, 31.09], [-2.56, 7.95, 30.47], [-0.59, 8.33, 30.48], [-1.24, 6.46, 29.86], [-2.12, 0.5, 28.71], [-1.68, 8.7, 28.68], [-1.24, 6.47, 27.51], [-0.58, 8.33, 26.87], [-2.55, 7.95, 26.9], [-1.89, -0.6, 26.25], [-1.47, 7.6, 25.17], [-1.03, 5.34, 25.18], [-3.21, 6.09, 38.18], [-3.87, 4.23, 37.6], [-1.9, 4.6, 37.61], [-2.56, 2.74, 37.04], [-3.44, 7.2, 35.82], [-3.0, 4.98, 35.81], [-2.56, 2.74, 34.67], [-1.9, 4.6, 34.04], [-3.87, 4.23, 34.05], [-3.21, 6.09, 33.44], [-2.78, 3.85, 32.26], [-2.34, 1.62, 32.27], [-3.21, 6.09, 31.09], [-3.87, 4.23, 30.47], [-1.9, 4.6, 30.48], [-2.56, 2.74, 29.87], [-3.43, 7.2, 28.7], [-2.99, 4.98, 28.69], [-2.55, 2.75, 27.54], [-1.9, 4.6, 26.89], [-3.85, 4.24, 26.92], [-3.21, 6.09, 26.23], [-2.79, 3.84, 25.18], [-2.35, 1.61, 25.27]], "relaxed_positions_A": [[-2.3, 3.9, 6.62], [-0.01, 1.3, 6.97], [-2.29, 3.92, 9.93], [-9.18, -3.91, 10.29], [0.0, 3.91, 13.03], [-2.3, 1.3, 13.43], [-4.59, 3.91, 16.35], [-2.3, 1.3, 16.75], [-2.36, 3.89, 19.38], [-0.05, 1.32, 19.56], [-2.0, 4.57, 22.8], [-1.49, 1.23, 22.74], [-2.3, 9.11, 6.62], [-0.01, 6.52, 6.97], [-2.29, -1.3, 9.93], [-9.18, 1.31, 10.29], [0.0, 9.13, 13.03], [-2.3, 6.52, 13.43], [-4.59, -1.3, 16.35], [-2.3, 6.52, 16.75], [-2.39, -1.3, 19.47], [-0.11, 6.52, 19.79], [-2.8, 8.5, 22.89], [-8.34, 1.3, 23.32], [-6.89, -1.32, 6.62], [-4.6, 6.52, 6.97], [-6.88, -1.3, 9.93], [-4.59, 6.52, 10.29], [-4.59, -1.3, 13.03], [-6.89, -3.91, 13.43], [-9.19, -1.3, 16.35], [-6.89, -3.91, 16.75], [-6.97, -1.23, 19.51], [-4.71, 6.48, 19.68], [-7.43, -1.99, 22.83], [-5.02, 5.96, 22.88], [-6.89, 3.9, 6.62], [-4.6, 1.3, 6.97], [-6.88, 3.92, 9.93], [-4.59, 1.31, 10.29], [-4.59, 3.91, 13.03], [-6.89, 1.3, 13.43], [-9.19, 3.91, 16.35], [-6.89, 1.3, 16.75], [-7.05, 3.82, 19.46], [-4.63, 1.33, 20.03], [-8.07, 4.47, 22.82], [-4.67, 2.23, 23.54], [-5.82, -1.37, 38.21], [-6.48, -3.23, 37.63], [-4.51, 7.58, 37.64], [-5.17, 5.72, 37.07], [-6.04, -0.25, 35.85], [-5.6, -2.48, 35.85], [-5.17, 5.72, 34.7], [-4.51, 7.58, 34.08], [-6.48, -3.23, 34.08], [-5.82, -1.36, 33.47], [-5.38, 6.83, 32.3], [-4.94, 4.6, 32.3], [-5.82, -1.36, 31.12], [-6.48, -3.23, 30.5], [-4.51, 7.58, 30.51], [-5.16, 5.71, 29.91], [-6.05, -0.25, 28.72], [-5.6, -2.48, 28.72], [-5.16, 5.71, 27.57], [-4.48, 7.58, 26.96], [-6.5, -3.22, 26.96], [-5.81, -1.35, 26.26], [-5.38, 6.84, 25.33], [-4.95, 4.61, 25.28], [-4.51, 2.36, 38.21], [-5.17, 0.5, 37.63], [-3.2, 0.87, 37.64], [-3.86, -0.99, 37.07], [-4.73, 3.48, 35.85], [-4.29, 1.25, 35.85], [-3.85, -0.99, 34.7], [-3.2, 0.87, 34.08], [-5.17, 0.5, 34.08], [-4.51, 2.36, 33.47], [-4.07, 0.12, 32.3], [-3.63, 8.32, 32.3], [-4.51, 2.36, 31.12], [-5.16, 0.5, 30.5], [-3.2, 0.87, 30.51], [-3.85, -0.99, 29.9], [-4.73, 3.48, 28.71], [-4.29, 1.24, 28.72], [-3.84, -0.99, 27.57], [-3.2, 0.86, 26.95], [-5.16, 0.49, 26.95], [-4.51, 2.37, 26.27], [-4.07, 0.12, 25.26], [-3.64, -2.11, 25.25], [-7.13, 5.34, 38.21], [-7.79, 3.48, 37.63], [-5.82, 3.85, 37.64], [-6.48, 1.99, 37.07], [-7.36, -3.98, 35.85], [-6.92, 4.23, 35.85], [-6.48, 1.99, 34.7], [-5.82, 3.85, 34.08], [-7.79, 3.48, 34.08], [-7.13, 5.34, 33.47], [-6.7, 3.1, 32.3], [-6.26, 0.87, 32.3], [-7.13, 5.34, 31.12], [-7.79, 3.48, 30.5], [-5.82, 3.85, 30.51], [-6.48, 1.99, 29.9], [-7.35, -3.98, 28.73], [-6.91, 4.22, 28.72], [-6.5, 1.98, 27.55], [-5.84, 3.85, 26.95], [-7.81, 3.47, 26.93], [-7.13, 5.34, 26.26], [-6.69, 3.13, 25.21], [-6.26, 0.86, 25.27], [-0.57, 3.1, 38.21], [-1.23, 1.24, 37.63], [-8.44, -3.6, 37.64], [-9.11, 4.97, 37.07], [-0.8, 4.22, 35.85], [-0.36, 1.99, 35.85], [-9.1, 4.97, 34.7], [-8.45, -3.6, 34.08], [-1.23, 1.24, 34.08], [-0.57, 3.11, 33.47], [-0.13, 0.87, 32.3], [-8.88, 3.85, 32.3], [-0.57, 3.11, 31.12], [-1.23, 1.24, 30.5], [-8.44, -3.6, 30.51], [-9.1, 4.97, 29.9], [-0.79, 4.22, 28.71], [-0.35, 1.99, 28.71], [-9.1, 4.96, 27.55], [-8.43, -3.6, 26.93], [-1.21, 1.25, 26.94], [-0.57, 3.1, 26.22], [-0.14, 0.88, 25.25], [-8.86, 3.87, 25.21], [-8.45, 1.61, 38.21], [-9.11, -0.25, 37.63], [-7.13, 0.13, 37.64], [-7.79, -1.73, 37.07], [-8.67, 2.73, 35.85], [-8.23, 0.5, 35.85], [-7.79, -1.73, 34.7], [-7.13, 0.13, 34.08], [-9.1, -0.25, 34.08], [-8.45, 1.62, 33.47], [-8.01, -0.62, 32.3], [-7.57, -2.85, 32.3], [-8.45, 1.62, 31.12], [-9.1, -0.25, 30.5], [-7.13, 0.13, 30.51], [-7.79, -1.73, 29.9], [-8.67, 2.73, 28.71], [-8.23, 0.5, 28.71], [-7.79, -1.74, 27.57], [-7.15, 0.11, 26.94], [-9.1, -0.25, 26.9], [-8.45, 1.61, 26.2], [-7.98, -0.66, 25.23], [-7.55, -2.89, 25.23], [-1.89, -0.62, 38.21], [-2.54, 7.95, 37.63], [-0.57, 8.32, 37.64], [-1.23, 6.46, 37.07], [-2.11, 0.49, 35.85], [-1.67, 8.7, 35.85], [-1.23, 6.46, 34.7], [-0.57, 8.32, 34.08], [-2.54, 7.95, 34.08], [-1.88, -0.62, 33.47], [-1.45, 7.57, 32.3], [-1.01, 5.34, 32.3], [-1.88, -0.62, 31.12], [-2.54, 7.95, 30.5], [-0.57, 8.32, 30.51], [-1.23, 6.46, 29.89], [-2.1, 0.5, 28.72], [-1.66, 8.69, 28.71], [-1.22, 6.46, 27.53], [-0.57, 8.32, 26.89], [-2.52, 7.95, 26.93], [-1.88, -0.6, 26.23], [-1.45, 7.61, 25.19], [-1.0, 5.33, 25.2], [-3.2, 6.08, 38.21], [-3.86, 4.22, 37.63], [-1.88, 4.6, 37.64], [-2.54, 2.74, 37.07], [-3.42, 7.2, 35.85], [-2.98, 4.97, 35.85], [-2.54, 2.74, 34.7], [-1.88, 4.6, 34.08], [-3.85, 4.22, 34.08], [-3.2, 6.09, 33.47], [-2.76, 3.85, 32.3], [-2.32, 1.62, 32.3], [-3.2, 6.09, 31.12], [-3.85, 4.22, 30.5], [-1.88, 4.6, 30.51], [-2.54, 2.73, 29.9], [-3.41, 7.2, 28.72], [-2.97, 4.97, 28.72], [-2.53, 2.74, 27.55], [-1.88, 4.6, 26.92], [-3.82, 4.23, 26.93], [-3.19, 6.09, 26.24], [-2.77, 3.87, 25.17], [-2.33, 1.63, 25.27]], "largest_force_eV_per_A": 0.025}, "notes_on_the_results": {"warnings": ["The joined cell has rearranged, moving an atom of Tl in TlI by 1.6 Å, and another search could end elsewhere.", "The comparison with measurements had no search of the whole zone, and took every spin–orbit shift from r²SCAN, so it doesn't test how the edges of TlI are found here."]}, "run_times": ["structure search with the learned potential PET-MAD and D3 (216 atoms): 471 s on 16 vCPUs (AMD EPYC).", "r²SCAN+rVV10 potentials and edges of a bulk crystal in our DFT code (4 atoms): 6 s on 16 vCPUs (AMD EPYC).", "HSE06 band edges of a bulk crystal in our DFT code (4 atoms): 13 s on 16 vCPUs (AMD EPYC).", "r²SCAN+rVV10 relaxation of a slab in our DFT code, 5 runs (48 to 216 atoms): 47 to 1,124 s each on 16 vCPUs (Intel Xeon).", "r²SCAN+rVV10 single point of a slab in our DFT code, 2 runs (216 atoms): 442 to 564 s each on 60 vCPUs (AMD EPYC, Intel Xeon).", "r²SCAN+rVV10 single point of a slab in our DFT code, 3 runs (48 to 168 atoms): 80 to 559 s each on 16 vCPUs (Intel Xeon).", "HSE06 band edges of TlI, at listed points and over the zone, in our DFT code (4 atoms): 14 s on 16 vCPUs (Intel Xeon).", "HSE06 band edges of TlI over the zone, without and with spin–orbit coupling, each started from r²SCAN, in our DFT code (4 atoms): 87 s on 16 vCPUs (Intel Xeon)."]}